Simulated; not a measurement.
{"series": "Adsorption of the hydrogen halides on GaN(0001), with OH on three in four of the top Ga atoms and H₂O on the rest", "what_changes": "the halogen", "about": "These values are gathered from the members' own records, and the series may have further members that aren't given here. A pair of members is compared in the methods that have both. The methods disagree on it if two put it in opposite orders, each by more than any stated margin, and it's otherwise too close to tell if one is within that margin. Signs are counted likewise. A percentage is null where the mean size is within the margin. Agreement between methods doesn't show that they're right.", "quantities": [{"quantity": "adsorption energy, in eV", "methods_and_checks": ["Plane-wave PAW DFT, with one adsorbate in a periodic slab's cell. A learned potential proposed the poses, r²SCAN+rVV10 relaxed the best, and the other functionals took its lowest structure, which they relaxed again on metals and left as it was elsewhere, so another form may be lower in them. Each value is for the lowest structure found in which the adsorbate stays whole, counted from the clean slab and the free adsorbate, and is negative for binding. A member that reacted in every start, or in effect in its lowest structure, is missing. Reactions weren't searched for and no barrier was calculated, so a member with no remark on a lower product may be only metastable too. Members can also differ in their cell, as each one's coverage shows, and unlike surfaces in their slab's thickness and in how fully they're ended."], "members": [{"member": "HF", "note": "1.0 per nm²; H bonded to the surface's O at 1.26 Å, hydrogen-bonded; counted from a metastable form of the clean slab; its class is unchecked against measurements", "r²SCAN+rVV10": -0.96, "rev-vdW-DF2": -0.9, "RPBE-D3": -0.71, "HSE06-D3": -0.9, "ωB97M-V": -0.8}, {"member": "HCl", "note": "1.0 per nm²; hydrogen-bonded; counted from a metastable form of the clean slab; the search also met a lower product of a reaction, at -0.98 eV in r²SCAN+rVV10; its class is unchecked against measurements", "r²SCAN+rVV10": -0.47, "rev-vdW-DF2": -0.42, "RPBE-D3": -0.37, "HSE06-D3": -0.47, "ωB97M-V": -0.32}, {"member": "HBr", "note": "1.0 per nm²; hydrogen-bonded; counted from a metastable form of the clean slab; the search also met a lower product of a reaction, at -1.08 eV in r²SCAN+rVV10; its class is unchecked against measurements", "r²SCAN+rVV10": -0.25, "rev-vdW-DF2": -0.21, "RPBE-D3": -0.2, "HSE06-D3": -0.25, "ωB97M-V": -0.19}], "agreement": {"margin": 0.05, "all methods": {"on_each_member's_sign": {"agree": 3, "disagree": 0}, "on_each_pair's_order": {"agree": 3, "disagree": 0}}, "rev-vdW-DF2 against r²SCAN+rVV10": {"on_each_member's_sign": {"agree": 3, "disagree": 0}, "on_each_pair's_order": {"agree": 3, "disagree": 0}, "mean_difference": 0.05, "mean_absolute_difference_as_percent_of_the_mean_size": 8.9, "mean_absolute_difference_in_changes_between_members_as_percent_of_their_mean_size": 2.8}, "RPBE-D3 against r²SCAN+rVV10": {"on_each_member's_sign": {"agree": 3, "disagree": 0}, "on_each_pair's_order": {"agree": 3, "disagree": 0}, "mean_difference": 0.133, "mean_absolute_difference_as_percent_of_the_mean_size": 23.8, "mean_absolute_difference_in_changes_between_members_as_percent_of_their_mean_size": 28.2}, "HSE06-D3 against r²SCAN+rVV10": {"on_each_member's_sign": {"agree": 3, "disagree": 0}, "on_each_pair's_order": {"agree": 3, "disagree": 0}, "mean_difference": 0.02, "mean_absolute_difference_as_percent_of_the_mean_size": 3.6, "mean_absolute_difference_in_changes_between_members_as_percent_of_their_mean_size": 8.5}, "ωB97M-V against r²SCAN+rVV10": {"on_each_member's_sign": {"agree": 3, "disagree": 0}, "on_each_pair's_order": {"agree": 3, "disagree": 0}, "mean_difference": 0.123, "mean_absolute_difference_as_percent_of_the_mean_size": 22.0, "mean_absolute_difference_in_changes_between_members_as_percent_of_their_mean_size": 14.1}}}]}